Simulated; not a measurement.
{"property": "nucleation of a metal on a surface: a small cluster, flat against heaped", "metal": "Ir", "atoms": 5, "substrate": "fluorinated α-Al₂O₃(0001), with 15.3 bridging F per nm²", "series": ["Ir clusters on fluorinated α-Al₂O₃(0001), with 15.3 bridging F per nm², by the number of atoms", "Clusters of 5 atoms on fluorinated α-Al₂O₃(0001), with 15.3 bridging F per nm², by the metal", "Clusters of 5 Ir atoms, by the substrate"], "slab": "The slab was cut from the bulk crystal, with 4 Al–O₃–Al layers, of which the lowest is held. Each outer Al and its three O were replaced by three F. Its back has the same ending, which is held too. Its cell has 126 atoms.", "method": "Plane-wave PAW DFT, with a dipole correction, a 2×2 k-mesh and 0.03 eV of Gaussian smearing, from which the energies are extrapolated to none. r²SCAN+rVV10 (cutoff 570 eV) chose the structures. PBEsol (510 eV) and rev-vdW-DF2 (510 eV) relaxed those again wherever they give a value, with no wider search. All are on r²SCAN+rVV10's lattice. In the DFT code each final energy had a search for lower electronic states with collinear spins, which doesn't try every magnetic order. There is no spin–orbit, zero-point or thermal term, and no vibrations were calculated. The free atom is in each method's lowest state, which needn't be the real atom's.", "search": "The learned potentials PET-MAD-S v1.6.0 and PET-OMat-S v1.0.0 (with D3) and a third one relaxed 510 random, grown and altered starts, and any that split or came within 4.3 Å of its periodic image was dropped. r²SCAN+rVV10 at 450 eV on a 1×1 k-mesh shifted off Γ began to relax 21 of their low structures, and went on with 5, of which 3 had the full settings. A potential also chose some of the relaxations' steps, but every structure here ends on DFT's own forces (at most 0.06 eV/Å, or 0.08 in the other relaxed methods).", "definitions": "A cluster is heaped if an atom sits on top of others, or stands over 1.2 Å above one and clearly further from the slab, so an upright one counts. Any other is called flat, and can be tilted, puckered or even three-dimensional. Either may be a saddle. One under which a bond of the slab has parted counts apart, as reacted. Reactions, alloying and defects weren't searched for. But for their difference, the energies are of the lower of flat and heaped, and a positive binding is a gain.", "known_errors": "This method missed our own marks against measurements. In r²SCAN+rVV10, dimers' binding on metals had a median error of 47% (0.09 eV; always guessing the measured median gives 34%), too strong in 6 of 14, with the right sign in 10 of 11 changes over 0.1 eV. Lone atoms' binding, nearly all on metals, had a median error of 26% (0.53 eV; always guessing the measured median gives 15%), too strong in 21 of 26, with the right sign in 48 of 62 changes over 0.1 eV. Whether the flat cluster of six is the lower gave the observed wetting in 50 of 59 pairs, and wrongly said 'wets' in 9 and 'does not wet' in 0, while guessing that metals alone are wetted gets 50. No nitride, silica or passivated face was among these. A search of twice the effort from another seed, on 25 random pairs of this sort, ended over 0.1 eV lower for 8 of 129 structures and as much higher for 1 (by at most 1.2 eV, or 11% of that one's binding against free atoms). It found 6 forms that the first hadn't, and missed 3. With a denser mesh (and a metal one layer thicker) or a wider sheet, the binding per atom of 12 clusters of four against free atoms moved by at most 0.09 eV (2%). Heaped less flat moved by at most 0.11 eV (10% of its mean size), but for one case whose new search missed the lowest heap, by 2.0 eV.", "doubts": ["Some of these results are doubtful; see the notes after them."], "note": "Its flat form's atoms differ in height by 1.1 Å, so that form isn't a level layer.", "energies_eV": {"heaped less flat, for the whole cluster (positive if flat is lower)": {"r²SCAN+rVV10": -0.18, "PBEsol": -0.26, "rev-vdW-DF2": 0.01}, "binding per atom, against lone adatoms": {"r²SCAN+rVV10": 3.5, "PBEsol": 4.36, "rev-vdW-DF2": 3.84}, "binding of the last atom, against a lone adatom": {"r²SCAN+rVV10": 4.47, "PBEsol": 5.51, "rev-vdW-DF2": 4.75}, "energy per atom over the bulk metal": {"r²SCAN+rVV10": 3.82, "PBEsol": 3.96, "rev-vdW-DF2": 3.7}, "binding per atom, against free atoms": {"r²SCAN+rVV10": 3.76, "PBEsol": 4.41, "rev-vdW-DF2": 4.01}, "binding against two clusters, of 3 and 2 atoms": {"r²SCAN+rVV10": 5.5, "PBEsol": 6.18, "rev-vdW-DF2": 5.43}}, "agreement_on_the_sign": {"heaped less flat, for the whole cluster (positive if flat is lower)": "too close to tell, as a value is within 0.05 eV of zero", "binding per atom, against lone adatoms": "all 3 methods agree"}, "structures_in_r²SCAN+rVV10": {"surface_cell_ang": [[12.58, 0.0], [-6.29, 10.89]], "flat": {"shape": "three-dimensional", "raised_atoms": 0, "distances_between_neighbours_ang": [2.29, 2.29, 2.33, 2.34, 2.35, 2.5], "each_atom's_nearest_in_the_slab_ang": ["F 4.09", "F 3.34", "F 3.74", "F 3.20, F 3.21, F 3.23", "F 3.35"], "heights_over_the_clean_slab's_highest_atom_but_H_ang": [3.91, 3.17, 3.66, 2.77, 2.93], "largest_move_of_a_slab_atom_but_H_ang": 0.03, "bader_charge_e": 0.08, "atoms'_Hirshfeld_moments_muB": [1.4, 1.4, 1.4, 1.4, 1.4], "moment_of_the_cell_muB": 7.0, "highest_filled_and_lowest_empty_level_on_the_mesh_from_the_vacuum_eV": [-5.17, -4.56], "binding_within_the_cluster_lifted_off_and_frozen_eV": 18.0, "binding_of_that_frozen_cluster_to_the_slab_eV": 0.61, "distance_to_its_periodic_image_ang": 8.6, "atoms_from_its_middle_ang": ["Ir -1.10 -0.70 0.62", "Ir -1.42 1.44 -0.12", "Ir 1.36 -0.32 0.37", "Ir 0.30 -2.21 -0.52", "Ir 0.87 1.79 -0.36"], "nearest_slab_atoms_ang": ["F -1.21 -1.81 -3.31", "F 0.25 -3.85 -3.28", "F 1.36 -0.98 -3.31", "F -0.64 0.83 -3.31", "F 2.40 1.30 -3.30", "F 0.45 3.70 -3.28", "F -2.09 2.86 -3.29"]}, "heaped": {"shape": "three-dimensional", "raised_atoms": 4, "distances_between_neighbours_ang": [2.33, 2.36, 2.36, 2.37, 2.44, 2.44, 2.64, 2.67], "each_atom's_nearest_in_the_slab_ang": ["F 4.26", "F 4.18", "F 3.73", "F 3.74", "F 2.51, F 2.61"], "heights_over_the_clean_slab's_highest_atom_but_H_ang": [4.16, 4.08, 3.54, 3.45, 2.03], "largest_move_of_a_slab_atom_but_H_ang": 0.05, "bader_charge_e": 0.04, "atoms'_Hirshfeld_moments_muB": [1.1, 0.9, 2.1, 1.9, 0.9], "moment_of_the_cell_muB": 7.0, "highest_filled_and_lowest_empty_level_on_the_mesh_from_the_vacuum_eV": [-4.9, -4.16], "binding_within_the_cluster_lifted_off_and_frozen_eV": 18.03, "binding_of_that_frozen_cluster_to_the_slab_eV": 0.76, "distance_to_its_periodic_image_ang": 9.4, "atoms_from_its_middle_ang": ["Ir 0.47 -1.45 0.71", "Ir 1.38 0.74 0.63", "Ir -1.64 -0.59 0.09", "Ir -0.75 1.56 -0.01", "Ir 0.54 -0.26 -1.42"], "nearest_slab_atoms_ang": ["F 0.65 1.20 -3.46", "F -0.42 -1.60 -3.45", "F 2.61 -1.15 -3.46", "F -1.92 0.41 -3.49"]}}, "lone_adatom": {"binding_against_the_free_atom_eV": {"r²SCAN+rVV10": 0.26, "PBEsol": 0.05, "rev-vdW-DF2": 0.17}, "in_r²SCAN+rVV10": {"each_atom's_nearest_in_the_slab_ang": ["F 3.01, F 3.01, F 3.02"], "heights_over_the_clean_slab's_highest_atom_but_H_ang": [2.43], "largest_move_of_a_slab_atom_but_H_ang": 0.01, "bader_charge_e": 0.04, "atoms'_Hirshfeld_moments_muB": [2.9], "moment_of_the_cell_muB": 3.0, "highest_filled_and_lowest_empty_level_on_the_mesh_from_the_vacuum_eV": [-5.2, -4.14]}}, "free_atom's_unpaired_electrons": {"r²SCAN+rVV10": 3.0, "PBEsol": 3.0, "rev-vdW-DF2": 3.0, "HSE06+D3(BJ)": 3.0}, "bulk_metal_cohesive_energy_eV": {"r²SCAN+rVV10": 7.58, "PBEsol": 8.38, "rev-vdW-DF2": 7.71}, "clean_slab_in_r²SCAN+rVV10": {"band_edges_from_the_vacuum_on_a_3x3_mesh_through_Gamma_eV": [-9.32, -1.61]}, "other_runs": "Those of the lone adatom, the clean slab and the other references are in this pair's record of two atoms, and each smaller cluster's in its own.", "notes_on_the_results": {"doubts": ["The program questioned the state or energy of the flat cluster of 4 in PBEsol (saddle_point)."]}, "run_times": ["relaxations with a learned potential, and not DFT, 5 runs (131 atoms): 1 to 28 s each on one shared H100.", "search for a cluster's structures on the learned potential PET-MAD-S v1.6.0 (131 atoms): 1,335 s on 8 vCPUs (Intel Xeon).", "search for a cluster's structures on the learned potential PET-OMat-S v1.0.0 (131 atoms): 776 s on 8 vCPUs (AMD EPYC).", "r²SCAN+rVV10 points of a first look at a cluster, in the DFT code, 6 runs (131 atoms): 241 to 792 s each on 8 vCPUs (AMD EPYC 9755).", "r²SCAN+rVV10 points of a first look at a cluster (first steps chosen on PET-MAD-S v1.6.0, corrected to them), in the DFT code, 8 runs (131 atoms): 330 to 964 s each on 8 vCPUs (AMD EPYC 9755, Intel Xeon).", "r²SCAN+rVV10 points of a first look at a cluster (first steps chosen on PET-OMat-S v1.0.0, corrected to them), in the DFT code, 7 runs (131 atoms): 335 to 750 s each on 8 vCPUs (AMD EPYC 9755, Intel Xeon).", "r²SCAN+rVV10 points that relax a cluster, in the DFT code, 3 runs (131 atoms): 304 to 1,046 s each on 8 vCPUs (AMD EPYC 9755, Intel Xeon).", "r²SCAN+rVV10 points that relax a cluster (first steps chosen on PET-MAD-S v1.6.0, corrected to them), in the DFT code, 2 runs (131 atoms): 367 to 1,045 s each on 8 vCPUs (AMD EPYC 9755).", "r²SCAN+rVV10 points that relax a cluster, with the search for lower states, in the DFT code, 3 runs (131 atoms): 1,221 to 3,329 s each on 16 vCPUs (AMD EPYC, Intel Xeon).", "PBEsol points that relax a cluster, with the search for lower states, in the DFT code, 2 runs (131 atoms): 719 to 745 s each on 16 vCPUs (AMD EPYC, Intel Xeon).", "rev-vdW-DF2 points that relax a cluster, with the search for lower states, in the DFT code, 2 runs (131 atoms): 1,085 to 1,782 s each on 16 vCPUs (Intel Xeon).", "r²SCAN+rVV10 single points of a cluster lifted off its slab, with the search for lower states, in the DFT code, 2 runs (5 atoms): 416 to 967 s each on 8 vCPUs (AMD EPYC, Intel Xeon)."]}